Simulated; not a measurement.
{"material": "amorphous Si₇₄Ta₁₉Y₇ oxynitride with 39% N", "family": "silicate, aluminate and oxynitride glasses", "design": {"Al": 0, "Mg": 0, "Sr": 0, "La": 0, "Y": 7, "Sc": 0, "Ta": 19, "Ti": 0, "nitrogen": 39}, "nominal_atomic_percent": {"Si": 27.17, "Ta": 6.97, "Y": 2.57, "O": 38.6, "N": 24.68}, "method": "One small cell of this glass, which a learned potential quenched from the melt. r²SCAN in the DFT code relaxed the atoms without spin, in a cell whose volume the potential had set, and HSE06 was run on the result. A gap lies between a cell's highest filled and lowest empty levels at Γ, so tail and defect states count. The formation energy is from the elements' crystals and O₂ and N₂ molecules, with no correction. The quench is many orders of magnitude faster than any real melt's, and the glass has no hydrogen or pores, so a deposited film may be denser or lighter. This composition may crystallise, unmix or lose nitrogen when it is really melted.", "check_against_measurements": "None of these values has been checked against measurements.", "atoms_in_the_cell": {"N": 20, "O": 32, "Si": 22, "Ta": 6, "Y": 2}, "shows_crystalline_order": false, "formation_energy_ev_per_atom": -2.129, "r2scan_gap_ev": 2.016, "hse06_gap_ev": 2.889, "relaxation": {"converged": true, "steps": 10, "energy_change_ev": -0.339, "largest_force_left_ev_per_angstrom": 0.048}, "structure_from_the_learned_potential": {"cubic_cell_side_angstrom": 10.312, "positions_angstrom": {"N": [[9.642, 6.851, 6.143], [7.134, 2.252, 2.835], [9.481, 1.778, 1.177], [3.671, 9.43, 5.551], [1.629, 9.183, 1.369], [9.885, 2.834, 3.494], [3.553, 2.891, 6.809], [3.873, 0.006, 2.932], [0.861, 5.495, 8.023], [8.895, 4.226, 6.178], [9.945, 7.985, 3.262], [2.319, 4.391, 0.207], [5.069, 7.517, 4.163], [3.533, 6.276, 2.343], [1.291, 8.615, 6.597], [10.03, 4.262, 0.42], [7.497, 1.899, 5.661], [1.248, 10.025, 4.048], [6.603, 5.327, 2.363], [4.728, 3.22, 1.609]], "O": [[7.834, 2.638, 8.13], [2.595, 2.463, 4.234], [9.483, 8.376, 0.449], [5.097, 2.234, 4.377], [8.579, 5.467, 8.543], [1.022, 3.602, 5.714], [4.159, 8.623, 0.286], [0.958, 6.593, 1.232], [3.772, 5.616, 7.197], [7.727, 6.922, 4.302], [2.491, 6.62, 5.093], [4.704, 5.382, 10.273], [8.608, 0.522, 9.387], [0.764, 9.87, 9.306], [9.275, 9.461, 5.556], [4.375, 2.906, 9.288], [9.928, 5.329, 4.008], [6.168, 10.174, 4.361], [1.706, 1.007, 6.303], [4.332, 4.888, 4.785], [8.888, 0.24, 3.282], [1.645, 4.446, 2.704], [9.09, 8.777, 8.05], [2.05, 1.532, 1.913], [5.507, 1.008, 7.776], [3.214, 0.614, 8.861], [6.516, 7.119, 9.913], [7.364, 3.616, 0.484], [2.65, 7.812, 8.633], [0.299, 2.908, 8.816], [6.44, 7.858, 2.045], [6.066, 4.119, 6.702]], "Si": [[6.548, 1.501, 4.347], [2.082, 9.83, 5.642], [4.16, 1.802, 8.106], [9.946, 8.437, 6.664], [4.71, 9.317, 4.278], [4.469, 4.357, 6.359], [9.912, 9.555, 4.02], [2.204, 2.478, 5.825], [6.452, 3.659, 1.935], [2.183, 5.558, 1.629], [0.896, 4.362, 9.407], [3.79, 6.333, 4.1], [8.767, 1.765, 2.735], [9.336, 6.762, 4.398], [0.366, 8.054, 1.647], [6.461, 6.792, 3.309], [9.515, 5.486, 7.243], [4.036, 3.932, 0.144], [9.539, 9.487, 9.499], [2.164, 10.2, 2.601], [7.504, 3.303, 6.61], [9.977, 3.908, 4.848]], "Ta": [[0.655, 3.058, 1.821], [2.576, 9.359, 9.708], [5.122, 7.091, 0.82], [2.182, 6.733, 7.061], [3.878, 2.01, 2.975], [8.918, 2.661, 9.831]], "Y": [[8.131, 5.906, 0.265], [7.456, 0.448, 7.364]]}}, "structure_relaxed_by_dft": {"cubic_cell_side_angstrom": 10.312, "positions_angstrom": {"N": [[9.664, 6.85, 6.138], [7.131, 2.284, 2.857], [9.478, 1.813, 1.183], [3.707, 9.498, 5.585], [1.653, 9.159, 1.381], [9.897, 2.819, 3.487], [3.569, 2.898, 6.784], [3.881, 0.01, 2.945], [0.863, 5.474, 8.003], [8.913, 4.208, 6.172], [9.939, 8.004, 3.265], [2.261, 4.316, 0.3], [5.057, 7.524, 4.148], [3.474, 6.266, 2.384], [1.311, 8.632, 6.599], [10.005, 4.262, 0.381], [7.472, 1.879, 5.68], [1.262, 10.039, 4.057], [6.551, 5.396, 2.238], [4.744, 3.225, 1.607]], "O": [[7.842, 2.606, 8.123], [2.591, 2.44, 4.223], [9.493, 8.361, 0.44], [5.089, 2.199, 4.378], [8.571, 5.493, 8.523], [1.057, 3.65, 5.687], [4.18, 8.589, 0.29], [0.888, 6.562, 1.252], [3.754, 5.62, 7.219], [7.708, 6.893, 4.289], [2.488, 6.62, 5.123], [4.613, 5.409, 10.248], [8.646, 0.505, 9.39], [0.807, 9.807, 9.294], [9.278, 9.453, 5.552], [4.297, 2.924, 9.294], [9.878, 5.333, 3.99], [6.178, 10.167, 4.384], [1.697, 1.041, 6.308], [4.357, 4.912, 4.807], [8.882, 0.256, 3.283], [1.528, 4.445, 2.764], [9.098, 8.76, 8.048], [2.05, 1.513, 1.895], [5.488, 1.036, 7.794], [3.221, 0.599, 8.858], [6.557, 7.106, 9.86], [7.391, 3.613, 0.481], [2.658, 7.781, 8.65], [0.322, 2.889, 8.83], [6.457, 7.893, 2.023], [6.078, 4.116, 6.696]], "Si": [[6.553, 1.478, 4.349], [2.11, 9.859, 5.663], [4.136, 1.819, 8.112], [9.972, 8.447, 6.666], [4.714, 9.305, 4.3], [4.486, 4.38, 6.37], [9.926, 9.583, 4.023], [2.208, 2.497, 5.813], [6.439, 3.679, 1.903], [2.12, 5.545, 1.72], [0.906, 4.354, 9.405], [3.773, 6.336, 4.099], [8.763, 1.781, 2.731], [9.316, 6.772, 4.392], [0.376, 8.06, 1.66], [6.448, 6.835, 3.274], [9.522, 5.474, 7.232], [4.007, 3.939, 0.185], [9.573, 9.472, 9.485], [2.172, 10.203, 2.605], [7.518, 3.294, 6.618], [10.0, 3.917, 4.821]], "Ta": [[0.679, 3.041, 1.776], [2.628, 9.327, 9.703], [5.209, 7.058, 0.763], [2.187, 6.737, 7.043], [3.895, 1.992, 2.992], [8.915, 2.664, 9.827]], "Y": [[8.208, 5.927, 0.28], [7.402, 0.433, 7.378]]}}, "run_times": ["a learned potential's quench at 7 K/ps in LAMMPS, 4 melts to a run, 4 runs (398 to 403 atoms): 3,287 to 3,495 s each on 4 vCPUs (AMD EPYC, Intel Xeon).", "a learned potential's quench of 6 small cells in LAMMPS (82 atoms): 223 s on 4 vCPUs (AMD EPYC).", "r²SCAN relaxation, 6 runs (76 to 82 atoms): 25 to 60 s each on 16 vCPUs (AMD EPYC, Intel Xeon).", "r²SCAN single point, 6 runs (76 to 82 atoms): 5 to 22 s each on 16 vCPUs (AMD EPYC, Intel Xeon).", "HSE06 single point, 6 runs (76 to 82 atoms): 12 to 19 s each on 16 vCPUs (AMD EPYC, Intel Xeon)."]}